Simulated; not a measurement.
{"subject": "Diffusion of H as an interstitial along the Σ5 (310)[001] symmetric tilt boundary of RhAl (CsCl type)", "series": ["Interstitials diffusing along the Σ5 (310)[001] symmetric tilt boundary of RhAl (CsCl type), in which the moving element changes", "Diffusion of H as an interstitial along grain boundaries of RhAl (CsCl type), in which the boundary changes"], "method": "Plane-wave PAW r²SCAN, at a cutoff of 510 eV, with no spin–orbit coupling, zero-point energy, tunnelling or entropy. The periodic cell has 156 sites and one defect, 8.9 Å from its images. Its size is fixed, as are the atoms at its second boundary, 12.7 Å away. The perfect crystal's cell has 128 sites, and meshes that are about as dense. A learned potential proposed the defect's forms and the hops between them, some of several atoms at once, within about 4.5 Å of the boundary. An optimiser of ours then relaxed on r²SCAN's forces the forms that might be lowest, and the forms and saddles of the lowest routes, aiming at 0.03 eV/Å, on 5 k-points and with a Gaussian smearing of 0.25 eV. Those runs had no spin. Hops in which atoms pass from site to site in a ring round the cell, or that take an antisite about half its width from the rest of the defect, were left out. Each relaxed hop was traced from end to end, in steps that move no atom by more than about 0.7 Å, so a short one may have no points but its ends and its top. No frequencies were calculated. Each energy is a single point on 27 k-points, with a search for lower electronic states, extrapolated from a smearing of 0.15 eV. There the program solves a few k-points and interpolates to the rest, and the search's trials take a coarser mesh. The other methods are such single points on r²SCAN's deciding structures, on 27 k-points, scaled to their own volume of RhAl: PBEsol (480 eV, lengths × 0.9977) and RPBE (480 eV, lengths × 1.0142). Lengths, charges and moments are r²SCAN's. A route is a chain of hops that carries H on without end, at least partly along the named direction, and its migration barrier is its highest point over that defect's lowest form. Each migration barrier counts from the lowest state in its own cell, so where the boundary binds the mover it can have a higher one than the crystal and still carry more.", "known_errors": "In random cases without a gap, a second search, twice as hard and on another potential, changed the easiest direction's value by 0.03 eV on average (2% of the mean value), and by over 0.1 eV in 4 of 32, and the other direction's by 0.02 eV on average (1% of the mean value), and by over 0.1 eV in 3 of 32. In tests, mostly of metals' grain boundaries, a new search in a cell of about twice the area changed the easiest direction's value by 0.15 eV on average (8% of the mean value), and by over 0.1 eV in 7 of 12, and the other direction's by 0.13 eV on average (6% of the mean value), and by over 0.1 eV in 3 of 11. One ordered boundary or interface at 0 K isn't a real one, which is more disordered and has many routes.", "lab_check": "Too few measurements could be compared to pass or fail our migration barriers in conducting compounds. The mean error of r²SCAN was 1.56 eV for 3 loosely measured activation energies of guests in films of TiN (205% of their size, with all of ours too high). Such measurements disagree widely, and a film may have open gaps between its grains.", "clean_boundary": {"method": "r²SCAN", "crystal": "CsCl type", "sigma": 5, "disorientation_deg": 36.87, "energy_J_m2": 1.503, "excess_volume_A": 0.47, "work_of_separation_J_m2": 3.5, "roomiest_hole_radius_A": 2.24, "roomiest_hole_radius_in_the_bulk_A": 1.67, "repeat_in_coincidence_cells": 1, "found_by": "A search of 1,000 trials on interatomic potentials, ranked by the learned PET-MAD, varied the grains' slide, the boundary's number of atoms and its repeat, at the crystal's composition. r²SCAN relaxed the lowest candidates, and this is the lowest of those that ended soundly, or the simplest that ties with it."}, "in_the_perfect_crystal": [{"defect": "H as an interstitial", "searched": {"PET-MAD": {"starts": 19, "forms": 1, "paths": 6}, "r²SCAN": {"forms": 1, "paths": 1}}, "forms": [{"form": "A", "H": {"neighbours_A": {"Rh": [1.63, 1.63]}, "next_atom_beyond_those_A": 2.13, "Voronoi_volume_A3": 7.5, "Bader_charge_e": -0.4}, "over_the_lowest_form_eV": {"r²SCAN": 0.0}}], "main_hops": [{"hop": 1, "between_forms": ["A", "A"], "atoms_that_move_A": [["H", 2.11]], "H_at_the_top": {"neighbours_A": {"Rh": [1.65, 2.12, 2.12], "Al": [1.77, 1.77]}, "next_atom_beyond_those_A": 2.61, "Voronoi_volume_A3": 7.6, "Bader_charge_e": -0.56}, "top_over_its_two_ends_eV": {"r²SCAN": [0.34, 0.34]}, "top_over_the_lowest_form_eV": {"r²SCAN": 0.34}}], "lowest_route_in_any_direction": {"hops_in_a_repeat": 2, "repeat_A": 2.98, "highest_hop": 1, "migration_barrier_eV": {"r²SCAN": 0.34, "PBEsol": 0.35, "RPBE": 0.34}}}], "at_the_boundary": [{"defect": "H as an interstitial", "searched": {"PET-MAD": {"starts": 117, "forms": 25, "paths": 78}, "r²SCAN": {"forms": 7, "paths": 7, "further_tops_looked_at": 2}}, "forms": [{"form": "A", "H": {"height_A": 0.01, "neighbours_A": {"Rh": [1.78, 1.79, 1.86]}, "next_atom_beyond_those_A": 2.6, "Voronoi_volume_A3": 10.6}, "over_the_lowest_form_eV": {"r²SCAN": 0.0}}, {"form": "B", "H": {"height_A": 0.02, "neighbours_A": {"Rh": [1.95, 1.96, 1.99, 1.99], "Al": [2.03]}, "next_atom_beyond_those_A": 2.71, "Voronoi_volume_A3": 9.3}, "over_the_lowest_form_eV": {"r²SCAN": 0.2}}, {"form": "C", "H": {"height_A": 0.5, "neighbours_A": {"Rh": [1.62]}, "next_atom_beyond_those_A": 2.14, "Voronoi_volume_A3": 9.9}, "over_the_lowest_form_eV": {"r²SCAN": 0.45}}, {"form": "D", "H": {"height_A": 0.0, "neighbours_A": {"Rh": [1.66, 1.66], "Al": [1.91, 1.91]}, "next_atom_beyond_those_A": 2.82, "Voronoi_volume_A3": 8.6}, "over_the_lowest_form_eV": {"r²SCAN": 0.69}}, {"form": "E", "H": {"height_A": 0.92, "neighbours_A": {"Rh": [1.69, 1.72], "Al": [1.91, 1.91]}, "next_atom_beyond_those_A": 2.76, "Voronoi_volume_A3": 8.9}, "over_the_lowest_form_eV": {"r²SCAN": 0.78}}, {"form": "F", "H": {"height_A": 0.0, "neighbours_A": {"Rh": [1.62], "Al": [2.04, 2.05, 2.05, 2.05]}, "next_atom_beyond_those_A": 2.89, "Voronoi_volume_A3": 9.2}, "over_the_lowest_form_eV": {"r²SCAN": 0.89}}, {"form": "G", "H": {"height_A": 1.51, "neighbours_A": {"Rh": [1.71, 1.72], "Al": [2.11, 2.11, 2.14, 2.14]}, "next_atom_beyond_those_A": 3.27, "Voronoi_volume_A3": 7.8}, "over_the_lowest_form_eV": {"r²SCAN": 0.9}}], "main_hops": [{"hop": 1, "between_forms": ["A", "B"], "atoms_that_move_A": [["H", 1.86]], "H_at_the_top": {"height_A": 0.0, "neighbours_A": {"Rh": [1.75, 1.75]}, "next_atom_beyond_those_A": 2.44, "Voronoi_volume_A3": 9.8}, "top_over_its_two_ends_eV": {"r²SCAN": [0.29, 0.1]}, "top_over_the_lowest_form_eV": {"r²SCAN": 0.29}}, {"hop": 2, "between_forms": ["D", "E"], "atoms_that_move_A": [["H", 1.21]], "H_at_the_top": {"height_A": 0.49, "neighbours_A": {"Rh": [1.65, 2.11, 2.17], "Al": [1.86, 1.86]}, "next_atom_beyond_those_A": 3.0, "Voronoi_volume_A3": 8.6}, "top_over_its_two_ends_eV": {"r²SCAN": [0.26, 0.17]}, "top_over_the_lowest_form_eV": {"r²SCAN": 0.95}}, {"hop": 3, "between_forms": ["A", "G"], "atoms_that_move_A": [["H", 2.58]], "H_at_the_top": {"height_A": 1.38, "neighbours_A": {"Rh": [1.64], "Al": [1.85, 1.85]}, "next_atom_beyond_those_A": 2.12, "Voronoi_volume_A3": 8.8}, "top_over_its_two_ends_eV": {"r²SCAN": [1.15, 0.24]}, "top_over_the_lowest_form_eV": {"r²SCAN": 1.15}}, {"hop": 4, "between_forms": ["F", "C"], "atoms_that_move_A": [["H", 1.73]], "H_at_the_top": {"height_A": 0.5, "neighbours_A": {"Al": [1.89, 1.89, 2.4, 2.4], "Rh": [1.95, 2.05]}, "next_atom_beyond_those_A": 2.89, "Voronoi_volume_A3": 9.4}, "top_over_its_two_ends_eV": {"r²SCAN": [0.27, 0.7]}, "top_over_the_lowest_form_eV": {"r²SCAN": 1.16}}, {"hop": 5, "between_forms": ["F", "G"], "atoms_that_move_A": [["H", 2.02]], "H_at_the_top": {"height_A": 0.84, "neighbours_A": {"Rh": [1.61], "Al": [1.83, 1.83]}, "next_atom_beyond_those_A": 2.22, "Voronoi_volume_A3": 9.3}, "top_over_its_two_ends_eV": {"r²SCAN": [0.32, 0.3]}, "top_over_the_lowest_form_eV": {"r²SCAN": 1.21}}], "lowest_route_along_[001]": {"hops_in_a_repeat": 2, "repeat_A": {"[001]": 2.98, "[1-30]": 0.0}, "highest_hop": 1, "migration_barrier_eV": {"r²SCAN": 0.29, "PBEsol": 0.24, "RPBE": 0.24}}, "lowest_route_along_[1-30]": {"hops_in_a_repeat": 7, "repeat_A": {"[001]": 2.98, "[1-30]": 9.42}, "highest_hop": 5, "migration_barrier_eV": {"r²SCAN": 1.21, "PBEsol": 1.2, "RPBE": 1.1}}}], "result": {"in the perfect crystal": {"migration_barrier_eV": {"r²SCAN": 0.34, "PBEsol": 0.35, "RPBE": 0.34}}, "along [001]": {"migration_barrier_eV": {"r²SCAN": 0.29, "PBEsol": 0.24, "RPBE": 0.24}}, "along [1-30]": {"migration_barrier_eV": {"r²SCAN": 1.21, "PBEsol": 1.2, "RPBE": 1.1}}, "segregation_energy_eV_negative_if_bound": {"r²SCAN": -1.47, "PBEsol": -1.42, "RPBE": -1.3}, "easiest_top_over_the_lowest_state_in_the_perfect_crystal_eV": {"r²SCAN": -1.17, "PBEsol": -1.18, "RPBE": -1.05}, "easiest_direction_less_the_perfect_crystal_eV": {"r²SCAN": -0.05, "PBEsol": -0.12, "RPBE": -0.09}, "agreement": "In PBEsol and RPBE the migration barrier is lower along the boundary. In r²SCAN the difference is within 0.05 eV of zero. They span 0.07 eV, or 58% of the largest.", "with_the_segregation_energy_counted": {"about": "That difference plus the segregation energy is the change in the activation energy of the flux that this defect carries, while it's dilute and in equilibrium with the perfect crystal. A strongly bound one soon fills its sites, and then gains less. Another defect may carry more.", "easiest_direction_less_the_perfect_crystal_eV": {"r²SCAN": -1.51, "PBEsol": -1.54, "RPBE": -1.39}, "agreement": "The methods agree on the sign. In r²SCAN, PBEsol and RPBE that flux has a lower activation energy along the boundary. They span 0.15 eV, or 10% of the largest."}, "log10_rates": {"about": "The common logarithm of (kT/h) exp(−E/kT), per second, with that migration barrier as E. The prefactor is assumed, and entropies and correlation are left out, so it may be off by a few powers of ten. It's for a defect that is already there.", "at_100_C": {"easiest direction": {"r²SCAN": 9.0, "PBEsol": 9.6, "RPBE": 9.6, "spread": 0.6}, "perfect crystal": {"r²SCAN": 8.3, "PBEsol": 8.2, "RPBE": 8.3, "spread": 0.1}}, "at_400_C": {"easiest direction": {"r²SCAN": 11.0, "PBEsol": 11.4, "RPBE": 11.4, "spread": 0.4}, "perfect crystal": {"r²SCAN": 10.6, "PBEsol": 10.5, "RPBE": 10.6, "spread": 0.1}}}}, "structures": {"of": "H as an interstitial, at the boundary, relaxed in r²SCAN", "cell_A": [[8.9356, 0.0, 0.0], [0.0, 9.419, 0.0], [0.0, 0.0, 25.4271]], "boundary_at_z_A": 12.71, "symbols": "Al Rh Rh Al Al Al Al Rh Al Rh Rh Al Al Al Al Rh Al Rh Rh Al Al Al Al Rh Rh Rh Al Al Rh Al Rh Rh Al Al Rh Rh Al Rh Al Al Rh Rh Al Al Rh Al Rh Rh Al Al Rh Rh Al Al Rh Al Rh Rh Al Al Rh Rh Al Rh Al Al Rh Rh Rh Rh Al Al Rh Al Rh Rh Al Al Rh Rh Al Rh Al Al Rh Rh Al Al Rh Al Rh Rh Al Al Rh Rh Al Al Rh Al Rh Rh Al Al Rh Rh Al Rh Al Al Rh Rh Rh Rh Al Al Rh Al Rh Rh Al Al Rh Rh Al Rh Al Al Rh Rh Al Al Rh Al Rh Rh Al Al Rh Rh Al Al Rh Al Rh Rh Al Al Rh Rh Al Rh Al Al Rh Rh H", "lowest_form_A": [[1.49, 8.92, 0.0], [0.0, 4.36, 0.0], [0.0, 1.32, 1.29], [1.49, 6.07, 1.3], [1.49, 3.24, 1.94], [1.49, 3.24, 23.49], [1.49, 6.07, 24.12], [0.0, 1.32, 24.13], [4.47, 8.92, 0.0], [2.98, 4.36, 0.0], [2.98, 1.32, 1.29], [4.47, 6.07, 1.3], [4.47, 3.24, 1.94], [4.47, 3.24, 23.49], [4.47, 6.07, 24.12], [2.98, 1.32, 24.13], [7.45, 8.92, 0.0], [5.96, 4.36, 0.0], [5.96, 1.32, 1.29], [7.45, 6.07, 1.3], [7.45, 3.24, 1.94], [7.45, 3.24, 23.49], [7.45, 6.07, 24.12], [5.96, 1.32, 24.13], [0.0, 7.96, 2.08], [0.0, 5.1, 3.06], [1.49, 0.45, 3.05], [1.49, 7.06, 3.96], [0.0, 2.35, 4.02], [1.49, 4.2, 4.94], [-0.0, 8.93, 4.95], [-0.0, 6.11, 5.85], [1.49, 1.42, 5.87], [1.49, 8.0, 6.83], [-0.0, 3.3, 6.85], [0.0, 0.48, 7.75], [1.49, 5.21, 7.76], [0.0, 7.06, 8.68], [1.49, 2.35, 8.74], [1.49, 8.97, 9.65], [0.0, 4.3, 9.65], [0.0, 1.45, 10.63], [1.49, 6.17, 10.78], [1.49, 3.34, 11.41], [-0.0, 8.09, 11.41], [1.49, 0.49, 12.72], [-0.0, 5.05, 12.72], [0.0, 8.09, 14.02], [1.49, 3.34, 14.02], [1.49, 6.17, 14.65], [0.0, 1.45, 14.8], [0.0, 4.3, 15.78], [1.49, 8.96, 15.78], [1.49, 2.35, 16.69], [0.01, 7.06, 16.75], [1.49, 5.21, 17.67], [0.0, 0.48, 17.68], [0.0, 3.3, 18.58], [1.49, 8.0, 18.6], [1.49, 1.42, 19.56], [0.0, 6.11, 19.58], [0.0, 8.93, 20.48], [1.49, 4.2, 20.48], [0.0, 2.35, 21.41], [1.49, 7.06, 21.46], [1.49, 0.45, 22.37], [0.0, 5.1, 22.37], [0.0, 7.96, 23.35], [2.98, 7.96, 2.08], [2.98, 5.1, 3.06], [4.47, 0.45, 3.05], [4.47, 7.06, 3.96], [2.98, 2.35, 4.02], [4.47, 4.2, 4.95], [2.98, 8.93, 4.95], [2.98, 6.11, 5.85], [4.47, 1.42, 5.87], [4.47, 8.0, 6.83], [2.98, 3.3, 6.85], [2.98, 0.48, 7.75], [4.47, 5.21, 7.76], [2.97, 7.06, 8.68], [4.47, 2.35, 8.74], [4.45, 8.97, 9.64], [2.97, 4.3, 9.65], [2.98, 1.45, 10.63], [4.44, 6.17, 10.74], [4.46, 3.34, 11.41], [2.98, 8.09, 11.41], [4.48, 0.48, 12.72], [2.98, 5.05, 12.72], [2.98, 8.09, 14.01], [4.47, 3.34, 14.02], [4.44, 6.17, 14.69], [2.98, 1.45, 14.8], [2.98, 4.3, 15.78], [4.46, 8.97, 15.79], [4.47, 2.36, 16.69], [2.98, 7.06, 16.75], [4.47, 5.21, 17.67], [2.98, 0.48, 17.68], [2.98, 3.3, 18.58], [4.47, 8.0, 18.6], [4.47, 1.42, 19.56], [2.98, 6.11, 19.58], [2.98, 8.93, 20.48], [4.47, 4.2, 20.48], [2.98, 2.35, 21.41], [4.47, 7.06, 21.46], [4.47, 0.45, 22.37], [2.98, 5.1, 22.37], [2.98, 7.96, 23.35], [5.96, 7.96, 2.08], [5.96, 5.1, 3.06], [7.45, 0.45, 3.05], [7.45, 7.06, 3.96], [5.96, 2.35, 4.02], [7.45, 4.2, 4.95], [5.96, 8.93, 4.95], [5.96, 6.11, 5.86], [7.45, 1.42, 5.87], [7.45, 8.0, 6.83], [5.96, 3.3, 6.85], [5.96, 0.48, 7.75], [7.45, 5.21, 7.76], [5.96, 7.06, 8.68], [7.45, 2.35, 8.74], [7.46, 8.97, 9.64], [5.96, 4.32, 9.65], [5.96, 1.45, 10.63], [7.47, 6.17, 10.74], [7.45, 3.34, 11.41], [5.96, 8.08, 11.38], [7.43, 0.48, 12.72], [5.96, 5.04, 12.71], [5.96, 8.09, 14.05], [7.45, 3.34, 14.02], [7.48, 6.17, 14.69], [5.96, 1.45, 14.8], [5.96, 4.32, 15.77], [7.46, 8.97, 15.79], [7.45, 2.36, 16.69], [5.96, 7.06, 16.75], [7.45, 5.21, 17.67], [5.96, 0.48, 17.68], [5.96, 3.3, 18.58], [7.45, 8.0, 18.6], [7.45, 1.42, 19.56], [5.96, 6.11, 19.57], [5.96, 8.93, 20.48], [7.45, 4.2, 20.48], [5.96, 2.35, 21.41], [7.45, 7.06, 21.46], [7.45, 0.45, 22.37], [5.96, 5.1, 22.37], [5.96, 7.96, 23.35], [5.96, 6.9, 12.72]], "top_of_the_easiest_route_A": [[1.49, 8.92, 0.0], [0.0, 4.36, 0.0], [0.0, 1.32, 1.29], [1.49, 6.07, 1.3], [1.49, 3.24, 1.94], [1.49, 3.24, 23.49], [1.49, 6.07, 24.12], [0.0, 1.32, 24.13], [4.47, 8.92, 0.0], [2.98, 4.36, 0.0], [2.98, 1.32, 1.29], [4.47, 6.07, 1.3], [4.47, 3.24, 1.94], [4.47, 3.24, 23.49], [4.47, 6.07, 24.12], [2.98, 1.32, 24.13], [7.45, 8.92, 0.0], [5.96, 4.36, 0.0], [5.96, 1.32, 1.29], [7.45, 6.07, 1.3], [7.45, 3.24, 1.94], [7.45, 3.24, 23.49], [7.45, 6.07, 24.12], [5.96, 1.32, 24.13], [0.0, 7.96, 2.08], [-0.0, 5.1, 3.06], [1.49, 0.45, 3.05], [1.49, 7.06, 3.96], [-0.0, 2.35, 4.02], [1.49, 4.2, 4.94], [-0.0, 8.93, 4.95], [0.0, 6.11, 5.85], [1.49, 1.42, 5.87], [1.49, 8.0, 6.83], [0.0, 3.3, 6.85], [0.0, 0.48, 7.75], [1.49, 5.21, 7.76], [0.0, 7.06, 8.68], [1.49, 2.35, 8.74], [1.49, 8.97, 9.65], [0.0, 4.3, 9.65], [-0.0, 1.45, 10.64], [1.49, 6.17, 10.78], [1.49, 3.34, 11.41], [0.0, 8.08, 11.41], [1.49, 0.48, 12.72], [0.01, 5.04, 12.72], [0.0, 8.08, 14.02], [1.5, 3.34, 14.02], [1.5, 6.17, 14.65], [0.0, 1.45, 14.79], [0.01, 4.3, 15.78], [1.49, 8.97, 15.78], [1.49, 2.35, 16.69], [0.0, 7.06, 16.74], [1.49, 5.21, 17.67], [0.0, 0.48, 17.68], [0.0, 3.3, 18.58], [1.49, 8.0, 18.6], [1.49, 1.42, 19.56], [0.0, 6.11, 19.57], [0.0, 8.93, 20.48], [1.49, 4.2, 20.48], [0.0, 2.35, 21.41], [1.49, 7.06, 21.46], [1.49, 0.45, 22.37], [0.0, 5.1, 22.37], [-0.0, 7.96, 23.35], [2.98, 7.96, 2.08], [2.98, 5.1, 3.06], [4.47, 0.45, 3.05], [4.47, 7.06, 3.97], [2.98, 2.35, 4.02], [4.47, 4.2, 4.95], [2.98, 8.93, 4.95], [2.98, 6.11, 5.85], [4.47, 1.42, 5.87], [4.46, 8.0, 6.83], [2.98, 3.3, 6.85], [2.98, 0.48, 7.75], [4.47, 5.21, 7.76], [2.98, 7.06, 8.68], [4.46, 2.35, 8.74], [4.45, 8.98, 9.63], [2.98, 4.3, 9.65], [2.98, 1.45, 10.64], [4.46, 6.16, 10.76], [4.47, 3.34, 11.41], [2.99, 8.09, 11.41], [4.49, 0.47, 12.72], [2.98, 5.05, 12.72], [2.99, 8.09, 14.01], [4.47, 3.34, 14.02], [4.46, 6.16, 14.67], [2.98, 1.45, 14.79], [2.98, 4.3, 15.78], [4.45, 8.98, 15.8], [4.47, 2.35, 16.69], [2.98, 7.06, 16.74], [4.47, 5.21, 17.67], [2.98, 0.48, 17.68], [2.98, 3.3, 18.58], [4.47, 8.0, 18.6], [4.47, 1.42, 19.56], [2.98, 6.11, 19.58], [2.98, 8.93, 20.48], [4.47, 4.2, 20.48], [2.98, 2.35, 21.41], [4.47, 7.06, 21.46], [4.47, 0.45, 22.37], [2.98, 5.1, 22.37], [2.98, 7.96, 23.35], [5.96, 7.96, 2.08], [5.96, 5.1, 3.06], [7.45, 0.45, 3.05], [7.45, 7.06, 3.97], [5.96, 2.35, 4.02], [7.45, 4.2, 4.95], [5.96, 8.93, 4.95], [5.96, 6.11, 5.86], [7.45, 1.42, 5.87], [7.45, 8.0, 6.83], [5.96, 3.3, 6.85], [5.96, 0.48, 7.75], [7.45, 5.21, 7.76], [5.95, 7.07, 8.68], [7.45, 2.35, 8.74], [7.46, 8.98, 9.63], [5.96, 4.31, 9.65], [5.96, 1.45, 10.63], [7.47, 6.15, 10.73], [7.44, 3.34, 11.41], [5.98, 8.06, 11.38], [7.44, 0.54, 12.72], [5.96, 5.04, 12.72], [5.99, 8.06, 14.04], [7.45, 3.34, 14.02], [7.47, 6.15, 14.7], [5.96, 1.45, 14.8], [5.96, 4.31, 15.78], [7.46, 8.97, 15.79], [7.45, 2.35, 16.69], [5.96, 7.07, 16.74], [7.45, 5.21, 17.67], [5.96, 0.48, 17.68], [5.96, 3.3, 18.58], [7.45, 8.0, 18.6], [7.45, 1.42, 19.56], [5.96, 6.11, 19.57], [5.96, 8.93, 20.48], [7.45, 4.2, 20.48], [5.96, 2.35, 21.41], [7.45, 7.06, 21.46], [7.45, 0.45, 22.37], [5.96, 5.1, 22.37], [5.96, 7.96, 23.35], [6.97, 7.49, 12.71]]}, "run_times": ["search for forms and paths on the learned potential PET-MAD (157 atoms): 894 s on 16 vCPUs (Intel Xeon).", "r²SCAN relaxations of forms, paths and saddles in the DFT code, 16 runs (129 to 157 atoms): 364 to 2,380 s each on 8 vCPUs (AMD EPYC, Intel Xeon).", "search for forms and paths on the learned potential PET-MAD, 6 runs (129 to 157 atoms): 3 to 430 s each on 8 vCPUs (AMD EPYC, Intel Xeon).", "r²SCAN single point, with a search for lower electronic states, in the DFT code, 14 runs (129 to 157 atoms): 32 to 50 s each on one H100.", "PBEsol stresses of the perfect crystal, for its lattice, in the DFT code (2 atoms): 10 s on 16 vCPUs (AMD EPYC).", "PBEsol single point, with a search for lower electronic states, in the DFT code, 8 runs (128 to 157 atoms): 21 to 35 s each on one H100.", "RPBE stresses of the perfect crystal, for its lattice, in the DFT code (2 atoms): 8 s on 16 vCPUs (AMD EPYC).", "RPBE single point, with a search for lower electronic states, in the DFT code, 8 runs (128 to 157 atoms): 22 to 24 s each on one H100.", "r²SCAN single point, with a search for lower electronic states, in the DFT code, 2 runs (128 to 156 atoms): 904 to 1,378 s each on 16 vCPUs (Intel Xeon)."]}